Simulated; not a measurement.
{"property": "energy of slip along a plane", "host": "Au", "host_structure": "fcc", "slip": "slip by 1/2[1 -1 0] on (1 1 1)", "series": ["The slip by 1/2[1 -1 0] on (1 1 1) in fcc crystals", "Slip in fcc Au"], "definition": "It's the generalised stacking-fault energy: the excess over the perfect crystal, for each unit of area, as the crystal above a plane slips on that below. Its highest value is the unstable fault energy, and isn't a dislocation's Peierls barrier. On the straight path the atoms and the cell relax only along the normal. Its second half mirrors its first. On the free path they also relax sideways, at right angles to the vector. No atom relaxes along the vector, and the plane keeps its smallest cell, so a lower route may exist.", "method": "r²SCAN, with plane waves and PAW, in a leaning periodic cell of 9 atoms with no vacuum, and one slip plane in its 21 Å. The learned potential PET-MAD mapped 121 shifts, up to 1.0 Å to either side of the straight path. Its lowest route gave the free path's starts. The plane waves faded out smoothly about a cutoff of 420 eV, with Gaussian smearing of 0.2 eV, and energies are taken to zero width. It was relaxed on 16×16×2 (generalised) k-points, and its energy is on 29×29×4 (generalised). The DFT code's search for lower electronic states ran on each final structure, and included magnetic ones. PBEsol, RPBE and LDA repeated the highest points as single points on r²SCAN's structures, at 330, 330 and 330 eV. The structures were scaled by 0.990 for PBEsol, 1.018 for RPBE and 0.981 for LDA, which brings the pure host to that functional's own volume. There is no spin–orbit coupling, and no vibration or temperature. Neighbours are listed out to 3.56 Å, or to 1.22 times the nearest one's distance if that is more.", "known_errors": "The energy of slip hasn't been checked against measurements. Cells half as long again moved six curves' tops by 0.3% on average. A search on a wider grid, with about four times the points, found no lower unbroken path for any of 20 curves drawn at random.", "geometry_r2SCAN": {"vector_in_the_printed_cells_ang": [1.458, -2.526, 0.0], "its_length_ang": 2.916, "gap_between_the_atomic_planes_ang": 2.381}, "straight_path": {"highest_energy_mJ_per_m2": {"r2SCAN": 223, "PBEsol": 290, "RPBE": 197, "LDA": 299}, "agreement": "The methods agree on the sign. They span 102, or 40% of their mean size.", "its_share_of_the_vector": 0.5, "steepest_slope_r2SCAN_GPa": 2.55, "curve_r2SCAN": {"share_of_the_vector": [0.1, 0.2, 0.3, 0.4, 0.5], "energy_mJ_per_m2": [34.9, 106, 170, 210, 223], "restoring_stress_GPa": [2.14, 2.5, 1.75, 0.88, 0.0], "expansion_along_the_normal_ang": [0.04, 0.11, 0.2, 0.24, 0.27], "shortest_distance_across_the_plane_ang": ["Au–Au 2.81", "Au–Au 2.76", "Au–Au 2.75", "Au–Au 2.74", "Au–Au 2.74"]}, "at_the_highest_point_r2SCAN": {"on_the_coarser_mesh_mJ_per_m2": 236, "nearest_inequivalent_atoms": [{"element": "Au", "height_ang": -3.7, "neighbours_ang": "9 Au at 2.916, 3 Au at 2.931", "bader_charge_e": 0.0}, {"element": "Au", "height_ang": -1.31, "neighbours_ang": "1 Au at 2.743, 6 Au at 2.916, 3 Au at 2.931, 2 Au at 3.432", "bader_charge_e": -0.01}], "cell_ang": [[2.916, 0.0, 0.0], [1.458, 2.526, 0.0], [-0.729, 1.263, 21.7]], "atoms_ang": ["Au 1.458 0.842 1.042", "Au 2.916 1.684 3.423", "Au 1.458 2.526 5.806", "Au 1.458 0.842 8.205", "Au 2.187 2.947 10.816", "Au 2.187 1.263 13.215", "Au 0.729 2.105 15.597", "Au 2.187 2.947 17.978", "Au 2.187 1.263 20.360"]}}, "free_path": {"highest_energy_mJ_per_m2": {"r2SCAN": 75.3, "PBEsol": 90.7, "RPBE": 65.4, "LDA": 91.8}, "agreement": "The methods agree on the sign. They span 26.4, or 33% of their mean size.", "its_share_of_the_vector": 0.28, "curve_r2SCAN": {"share_of_the_vector": [0.1, 0.2, 0.28, 0.3, 0.4, 0.5, 0.6, 0.7, 0.8, 0.9], "energy_mJ_per_m2": [29.8, 66.2, 75.3, 74.4, 52.9, 32.3, 52.9, 74.4, 66.2, 29.8], "restoring_stress_GPa": [1.53, 0.78, -0.02, -0.24, -1.02, 0.0, 1.02, 0.24, -0.78, -1.53], "expansion_along_the_normal_ang": [0.03, 0.08, 0.1, 0.1, 0.07, 0.05, 0.07, 0.1, 0.08, 0.03], "move_to_the_side_ang": [-0.14, -0.4, -0.57, -0.6, -0.77, -0.84, -0.77, -0.6, -0.4, -0.14], "shortest_distance_across_the_plane_ang": ["Au–Au 2.84", "Au–Au 2.84", "Au–Au 2.86", "Au–Au 2.86", "Au–Au 2.86", "Au–Au 2.94", "Au–Au 2.86", "Au–Au 2.86", "Au–Au 2.84", "Au–Au 2.84"]}, "at_the_highest_point_r2SCAN": {"on_the_coarser_mesh_mJ_per_m2": 82.5, "nearest_inequivalent_atoms": [{"element": "Au", "height_ang": -3.62, "neighbours_ang": "1 Au at 2.906, 1 Au at 2.911, 8 Au at 2.917, 2 Au at 2.934", "bader_charge_e": 0.0}, {"element": "Au", "height_ang": -1.23, "neighbours_ang": "2 Au at 2.859, 1 Au at 2.906, 6 Au at 2.916, 2 Au at 2.934, 1 Au at 3.452", "bader_charge_e": 0.0}], "cell_ang": [[2.916, 0.0, 0.0], [1.458, 2.526, 0.0], [-0.082, -0.99, 21.527]], "atoms_ang": ["Au 1.448 0.836 1.132", "Au 2.903 1.676 3.513", "Au 2.895 -0.012 5.895", "Au 1.408 0.813 8.286", "Au 2.866 0.712 10.743", "Au 1.379 1.537 13.134", "Au 1.376 -0.148 15.515", "Au 2.831 0.692 17.896", "Au 1.370 1.532 20.278"]}}, "perfect_crystal_r2SCAN": {"space_group": "Fm-3m (225)", "unstrained_cell_to_which_the_indices_refer": {"a_ang": 4.124, "b_ang": 4.124, "c_ang": 4.124, "alpha": 90.0, "beta": 90.0, "gamma": 90.0}, "bulk_modulus_at_fixed_shape_and_sites_GPa": 154, "atoms": [{"element": "Au", "neighbours_ang": "12 Au at 2.916", "bader_charge_e": 0.0}]}, "run_times": ["r²SCAN relaxation of the perfect crystal, in the DFT code (1 atoms): 12 s on 8 vCPUs (AMD EPYC).", "a search of paths of slip on the learned potential PET-MAD (5 atoms): 16 s on 16 vCPUs (AMD EPYC).", "r²SCAN single points of the perfect crystal, in the DFT code (9 atoms): 54 s on 8 vCPUs (AMD EPYC).", "r²SCAN relaxations and single points along a slip, in the DFT code, 2 runs (9 atoms): 631 to 638 s each on 16 vCPUs (AMD EPYC, Intel Xeon).", "r²SCAN relaxations and single points along a slip, in the DFT code, in which at least one calculation stopped for want of memory, 2 runs (9 atoms): 658 to 6,827 s each on 16 vCPUs (Intel Xeon, Intel Xeon 6975P-C).", "PBEsol search for the perfect crystal's volume, in the DFT code (1 atoms): 5 s on 8 vCPUs (AMD EPYC).", "PBEsol single points on r²SCAN's structures, in the DFT code (9 atoms): 382 s on 16 vCPUs (Intel Xeon).", "RPBE search for the perfect crystal's volume, in the DFT code (1 atoms): 5 s on 8 vCPUs (AMD EPYC).", "RPBE single points on r²SCAN's structures, in the DFT code (9 atoms): 166 s on 16 vCPUs (AMD EPYC).", "LDA search for the perfect crystal's volume, in the DFT code (1 atoms): 4 s on 8 vCPUs (AMD EPYC).", "LDA single points on r²SCAN's structures, in the DFT code (9 atoms): 178 s on 16 vCPUs (AMD EPYC)."]}